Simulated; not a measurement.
{"formula": "Fr3Pt2O4", "space_group": "Cmcm", "property": "relaxed structure and formation energy", "method": {"name": "r²SCAN", "program": "dft", "known_error": "On oxides and halides in our tests, it missed measured formation enthalpies by 0.07 eV per atom and volumes by 1% on average."}, "notes": ["A learned potential took the relaxation's first steps, and DFT finished it. No distortion of lower symmetry was looked for, except any that an order of spins or orbitals brings, so the crystal may be unstable against one.", "The values with spin–orbit coupling rest on a further run, with no atom moved and the spins started along c. All the others leave it out.", "The hull is built from a list of measured and predicted phases of these elements, in the same method. Most of those were relaxed by a learned potential and then loosely by DFT, which in a few left the potential's cell as it was.", "A label such as Fr1 counts that element's sites, in the structure's order.", "The formation energy is relative to bcc Fr (a calculated form, as the solid has never been made), fcc Pt and O₂ molecules.", "Our list of phases has no other structure of this formula, so none was compared.", "Nearly all the compounds of Fr from which the hull is built are copies of like elements' compounds, so a missing competing phase is likelier than usual.", "Francium has no stable isotope, so this crystal is radioactive.", "Its gap is called direct or indirect in the zone of the magnetic cell, which is twice as large as the crystal's primitive cell and folds its bands.", "Its band edges weren't searched for again with spin–orbit coupling, so its gap with that may be too wide. Its two gaps alone don't show whether spin–orbit coupling has inverted the bands.", "r²SCAN can choose the wrong magnetic order, or give one to a crystal that really has none."], "caution": "Some of these results are doubtful; see the notes after them.", "values": {"formation_energy_eV_per_atom": -1.122, "energy_above_hull_meV_per_atom": 0, "band_gap_eV": 0.24, "gap_is_direct": false, "least_direct_gap_eV": 0.27, "density_g_per_cm3": 8.93, "volume_Å3_per_atom": 23.21, "magnetic_order": "antiferromagnetic", "kind_of_order_is_decided_in_this_method": true, "net_moment_μB_per_formula_unit": 0.0, "formation_energy_with_spin_orbit_eV_per_atom": -1.132, "band_gap_with_spin_orbit_eV": 0.21, "dimensions_of_bonding": 3, "is_polar": false, "nearest_neighbours_Å": {"Pt–O": 2.01, "Fr–O": 3.0}, "neighbours": {"Fr1": "4 O at 3.00 Å [FrO₄, all to one side, with angles of 64, 84 and 117°]", "Fr2": "6 O (2 at 3.10, 2 at 3.24 and 2 at 3.31 Å)", "Pt1": "4 O at 2.01 Å [PtO₄ square, angles 78 to 102°]", "Pt2": "4 O at 2.02 Å [PtO₄ square, angles 77 to 103°]", "O": "2 Pt at 2.01 and 2.02 Å (99° apart) and 4 Fr at 3.00 to 3.31 Å"}, "shortest_distances_of_other_pairs_Å": {"Pt–Pt": 3.07, "Fr–Pt": 3.63, "Fr–Fr": 3.78}, "lowest_mixture_of_other_formulas": [{"formula": "Fr2PtO2", "space_group": "I4/mmm", "share_of_atoms": 0.556, "formation_energy_eV_per_atom": -1.108, "structure_is_by_analogy": true}, {"formula": "FrPtO2", "space_group": "Cmcm", "share_of_atoms": 0.444, "formation_energy_eV_per_atom": -1.018, "structure_is_by_analogy": true}], "energy_above_that_mixture_meV_per_atom": -54}, "structure": {"cell": {"a": 6.53, "b": 10.669, "c": 11.993}, "sites": [["Fr", "4c", 0, 0.2904, 0.25], ["Fr", "8f", 0, 0.346, 0.5775], ["Pt", "4a", 0, 0, 0], ["Pt", "4c", 0, 0.9392, 0.25], ["O", "16h", 0.1925, 0.0622, 0.618]], "relaxed_in": "r²SCAN", "before_relaxation": {"source": "a guess, made by putting other elements into another crystal's structure, with its cell estimated from like compounds, by learned potentials and a fit to DFT's volumes", "space_group": "Cmcm", "cell": {"a": 6.652, "b": 10.327, "c": 12.103}, "sites": [["Fr", "4c", 0, 0.2831, 0.25], ["Fr", "8f", 0, 0.3445, 0.5743], ["Pt", "4a", 0, 0, 0], ["Pt", "4c", 0, 0.9354, 0.25], ["O", "16h", 0.1934, 0.0652, 0.6184]]}}, "notes_on_the_results": {"notes": ["Through its 4 O, each Pt shares edges with 2 Pt. That count leaves out Fr.", "The relaxed crystal is itself among the listed phases, one built by analogy with a form of K₃Pt₂O₄.", "In its magnetic order, a distortion strains the crystal by up to 0.3% and shifts atoms by up to 0.03 Å, which is averaged out in the structure that is given. Before that averaging, Pt1 has 4 O (2 at 1.99 and 2 at 2.03 Å).", "In r²SCAN, a gap as narrow as this crystal's is often half the real one, or less."]}, "run_times": {"relaxation_and_ground_state": ["The learned potential PET-MAD, first guess at the structure, which DFT may not use (18 atoms): 11 s on 4 vCPUs (Intel Xeon).", "r²SCAN single point, 2 runs (18 atoms): 50 s (24 k-points, spin-polarised) and 55 s (108 k-points, light settings) on 4 vCPUs (Intel Xeon).", "r²SCAN single point, 15 runs (spin-polarised): from 23 s (18 atoms, 108 k-points, light settings) to 5.1 min (36 atoms, 128 k-points) on 16 vCPUs, summing to 28 min.", "r²SCAN relaxation, 2 runs (spin-polarised): 2.8 min (18 atoms, 108 k-points, 6 steps) and 18 min (36 atoms, 24 k-points, 14 steps) on 16 vCPUs (Intel Xeon).", "r²SCAN single point with band energies, 7 runs (36 atoms, spin-polarised): from 2.7 min to 8.6 min (both of those: 128 k-points, bands at 30 k-points) on 16 vCPUs, summing to 40 min.", "r²SCAN+SOC single point with band energies (36 atoms, 16 k-points, bands at 16 k-points): 43 min on 16 vCPUs (Intel Xeon).", "Together these used 35 vCPU-hours."]}}